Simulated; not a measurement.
{"property": "nucleation of a metal on a surface: a small cluster, flat against heaped", "metal": "Re", "atoms": 4, "substrate": "monolayer 1T-PtSe₂", "series": ["Re clusters on monolayer 1T-PtSe₂, by the number of atoms", "Clusters of 4 atoms on monolayer 1T-PtSe₂, by the metal", "Clusters of 4 Re atoms, by the substrate"], "slab": "It's one free-standing layer. Its cell has 48 atoms.", "method": "Plane-wave PAW DFT, with a dipole correction, a 2×2 k-mesh and 0.03 eV of Gaussian smearing, from which the energies are extrapolated to none. r²SCAN+rVV10 (cutoff 570 eV) chose the structures. PBEsol (420 eV) and rev-vdW-DF2 (420 eV) relaxed those again wherever they give a value, with no wider search. Each of these has its own lattice constant. HSE06+D3(BJ) (420 eV) gives single points on r²SCAN+rVV10's structures. In the DFT code each final energy had a search for lower electronic states with collinear spins, which doesn't try every magnetic order. There is no spin–orbit, zero-point or thermal term, and no vibrations were calculated. The free atom is in each method's lowest state, which needn't be the real atom's.", "search": "The learned potentials PET-MAD-S v1.6.0 and PET-OMat-S v1.0.0 (with D3) and a third one relaxed 450 random, grown and altered starts, and any that split or came within 4.3 Å of its periodic image was dropped. r²SCAN+rVV10 at 450 eV on a 1×1 k-mesh shifted off Γ began to relax 23 of their low structures, and went on with 10, of which 6 had the full settings. A potential also chose some of the relaxations' steps, but every structure here ends on DFT's own forces (at most 0.06 eV/Å, or 0.08 in the other relaxed methods).", "definitions": "A cluster is heaped if an atom sits on top of others, or stands over 1.2 Å above one and clearly further from the slab, so an upright one counts. Any other is called flat, and can be tilted, puckered or even three-dimensional. Either may be a saddle. One under which a bond of the slab has parted counts apart, as reacted. Reactions, alloying and defects weren't searched for. But for their difference, the energies are of the lower of flat and heaped, and a positive binding is a gain.", "known_errors": "This method missed our own marks against measurements. In r²SCAN+rVV10, dimers' binding on metals had a median error of 47% (0.09 eV; always guessing the measured median gives 34%), too strong in 6 of 14, with the right sign in 10 of 11 changes over 0.1 eV. Lone atoms' binding, nearly all on metals, had a median error of 26% (0.53 eV; always guessing the measured median gives 15%), too strong in 21 of 26, with the right sign in 48 of 62 changes over 0.1 eV. Whether the flat cluster of six is the lower gave the observed wetting in 50 of 59 pairs, and wrongly said 'wets' in 9 and 'does not wet' in 0, while guessing that metals alone are wetted gets 50. No nitride, silica or passivated face was among these. A search of twice the effort from another seed, on 25 random pairs of this sort, ended over 0.1 eV lower for 8 of 129 structures and as much higher for 1 (by at most 1.2 eV, or 11% of that one's binding against free atoms). It found 6 forms that the first hadn't, and missed 3. With a denser mesh (and a metal one layer thicker) or a wider sheet, the binding per atom of 12 clusters of four against free atoms moved by at most 0.09 eV (2%). Heaped less flat moved by at most 0.11 eV (10% of its mean size), but for one case whose new search missed the lowest heap, by 2.0 eV.", "doubts": ["Some of these results are doubtful; see the notes after them."], "changes_of_form": ["Of the heaped structures that r²SCAN+rVV10 followed, 7 reacted with the surface. So the one that is given may be barely stable, or a saddle."], "structures_in_r²SCAN+rVV10": {"surface_cell_ang": [[14.74, 0.0], [7.37, 12.76]], "flat": {"shape": "planar", "raised_atoms": 0, "distances_between_neighbours_ang": [2.3, 2.3, 2.31, 2.31, 2.83], "each_atom's_nearest_in_the_slab_ang": ["Se 2.45", "Se 2.44", "Se 2.52", "Se 2.44"], "heights_over_the_clean_slab's_highest_atom_but_H_ang": [2.27, 2.23, 2.21, 2.23], "largest_move_of_a_slab_atom_but_H_ang": 0.17, "bader_charge_e": 0.86, "atoms'_Hirshfeld_moments_muB": [-0.6, 1.4, 0.5, 1.4], "moment_of_the_cell_muB": 3.1, "work_function_eV": 4.46, "binding_within_the_cluster_lifted_off_and_frozen_eV": 11.64, "binding_of_that_frozen_cluster_to_the_slab_eV": 4.95, "distance_to_its_periodic_image_ang": 11.7, "atoms_from_its_middle_ang": ["Re 0.00 -1.82 0.03", "Re 1.42 0.00 -0.01", "Re 0.00 1.82 -0.02", "Re -1.42 0.00 -0.01"], "nearest_slab_atoms_ang": ["Se 1.88 0.08 -2.40", "Se -1.88 0.08 -2.40", "Se 0.00 -3.05 -2.09", "Se 0.00 3.22 -2.12"]}, "heaped": {"shape": "three-dimensional", "raised_atoms": 1, "distances_between_neighbours_ang": [2.2, 2.31, 2.43, 2.57, 2.66], "each_atom's_nearest_in_the_slab_ang": ["Se 2.51, Se 2.65", "Se 2.37, Se 2.51, Se 2.60", "Se 2.52", "Se 3.19"], "heights_over_the_clean_slab's_highest_atom_but_H_ang": [2.07, 1.09, 2.12, 3.13], "largest_move_of_a_slab_atom_but_H_ang": 0.44, "bader_charge_e": 1.05, "atoms'_Hirshfeld_moments_muB": [-1.2, -0.2, 0.4, 1.0], "moment_of_the_cell_muB": 0.0, "highest_filled_and_lowest_empty_level_on_the_mesh_from_the_vacuum_eV": [-4.45, -4.27], "binding_within_the_cluster_lifted_off_and_frozen_eV": 10.56, "binding_of_that_frozen_cluster_to_the_slab_eV": 5.91, "distance_to_its_periodic_image_ang": 11.6, "atoms_from_its_middle_ang": ["Re 1.46 1.05 -0.03", "Re -0.87 -1.30 -1.01", "Re -0.73 1.14 0.02", "Re 0.14 -0.89 1.02"], "nearest_slab_atoms_ang": ["Se 1.13 -0.49 -1.99", "Se -2.98 -0.68 -2.22", "Se -1.14 2.43 -2.11", "Se -1.12 -3.67 -2.06", "Se 2.59 2.49 -1.95", "Pt -1.24 -1.77 -3.70"]}, "reacted": {"shape": "planar", "distances_between_neighbours_ang": [2.43, 2.46, 2.55, 2.71, 2.74], "each_atom's_nearest_in_the_slab_ang": ["Se 2.46, Pt 2.54, Pt 2.65", "Se 2.38, Se 2.42, Se 2.44", "Se 2.47, Pt 2.54, Se 2.60, Se 2.67, Pt 2.72, Pt 2.73", "Se 2.44, Se 2.47, Se 2.49, Se 2.62, Pt 2.63, Pt 2.79"], "heights_over_the_clean_slab's_highest_atom_but_H_ang": [0.28, 1.37, -0.52, -0.36], "slab_bonds_parted": {"Pt–Se": 7}, "largest_move_of_a_slab_atom_but_H_ang": 2.73, "bader_charge_e": 2.73, "atoms'_Hirshfeld_moments_muB": [0.5, -0.3, 0.0, -0.2], "moment_of_the_cell_muB": 0.0, "highest_filled_and_lowest_empty_level_on_the_mesh_from_the_vacuum_eV": [-4.94, -4.79], "distance_to_its_periodic_image_ang": 11.2, "atoms_from_its_middle_ang": ["Re 0.20 -2.08 0.09", "Re 0.60 0.06 1.17", "Re -1.10 -0.15 -0.71", "Re 0.30 2.16 -0.55"], "nearest_slab_atoms_ang": ["Se 0.95 -1.93 2.43", "Se 2.44 1.46 0.46", "Se -1.37 1.50 1.11", "Se 0.28 4.59 -0.01", "Pt 2.14 -2.54 -1.49", "Pt 0.32 0.63 -2.68", "Se -3.30 -1.44 -0.24", "Se 0.38 3.07 -3.00", "Pt -1.64 -2.61 -1.75", "Se -1.79 -0.60 -3.25", "Pt -3.48 0.57 -1.82", "Pt -1.51 3.96 -1.67", "Pt 2.15 4.04 -1.59", "Se -1.36 -4.50 -0.15", "Se 2.17 -4.70 -0.19", "Se 0.34 -3.57 -2.89"]}}, "states_in_HSE06+D3(BJ)": {"flat": {"moment_of_the_cell_muB": 4.0, "work_function_eV": 4.33}, "heaped": {"moment_of_the_cell_muB": 0.0, "highest_filled_and_lowest_empty_level_on_the_mesh_from_the_vacuum_eV": [-4.49, -4.09]}, "clean slab": {"band_edges_from_the_vacuum_on_a_3x3_mesh_through_Gamma_eV": [-6.08, -4.12]}}, "lone_adatom": {"binding_against_the_free_atom_eV": {"r²SCAN+rVV10": 2.19, "PBEsol": 3.01, "rev-vdW-DF2": 2.5, "HSE06+D3(BJ)": 1.8}, "in_r²SCAN+rVV10": {"each_atom's_nearest_in_the_slab_ang": ["Se 2.35, Se 2.35, Se 2.35"], "heights_over_the_clean_slab's_highest_atom_but_H_ang": [1.21], "largest_move_of_a_slab_atom_but_H_ang": 0.28, "bader_charge_e": 0.5, "atoms'_Hirshfeld_moments_muB": [1.8], "moment_of_the_cell_muB": 3.0, "work_function_eV": 4.83}}, "free_atom's_unpaired_electrons": {"r²SCAN+rVV10": 5.0, "PBEsol": 5.0, "rev-vdW-DF2": 5.0, "HSE06+D3(BJ)": 5.0}, "bulk_metal_cohesive_energy_eV": {"r²SCAN+rVV10": 7.96, "PBEsol": 8.79, "rev-vdW-DF2": 8.08}, "clean_slab_in_r²SCAN+rVV10": {"band_edges_from_the_vacuum_on_a_3x3_mesh_through_Gamma_eV": [-5.95, -4.36]}, "other_runs": "Those of the lone adatom, the clean slab and the other references are in this pair's record of two atoms, and each smaller cluster's in its own.", "notes_on_the_results": {"doubts": ["With 4 Re, a heaped structure that was about 0.9 eV lower on the rough settings didn't keep that form as it was relaxed further. So the heaped one that is left lies high, and the energies that would rest on it are left out.", "With 1, 2, 3 and 4 Re a reacted structure lies lower in r²SCAN+rVV10, so the intact ones that the energies use are only metastable.", "The program questioned the state or energy of the flat cluster in HSE06+D3(BJ) (changed_filling, small_band_overlap)."]}, "run_times": ["relaxations with a learned potential, and not DFT, 5 runs (52 atoms): 1 to 29 s each on one shared H100.", "search for a cluster's structures on the learned potential PET-MAD-S v1.6.0 (52 atoms): 199 s on 8 vCPUs (Intel Xeon).", "search for a cluster's structures on the learned potential PET-OMat-S v1.0.0 (52 atoms): 190 s on 8 vCPUs (Intel Xeon).", "r²SCAN+rVV10 points of a first look at a cluster, in the DFT code, 11 runs (52 atoms): 17 to 23 s each on one H100.", "r²SCAN+rVV10 points of a first look at a cluster (first steps chosen on PET-OMat-S v1.0.0, corrected to them), in the DFT code, 7 runs (52 atoms): 23 to 54 s each on one H100.", "r²SCAN+rVV10 points of a first look at a cluster (first steps chosen on PET-MAD-S v1.6.0, corrected to them), in the DFT code, 5 runs (52 atoms): 25 to 39 s each on one H100.", "r²SCAN+rVV10 points that relax a cluster (first steps chosen on PET-MAD-S v1.6.0, corrected to them), in the DFT code, 3 runs (52 atoms): 31 to 81 s each on one H100.", "r²SCAN+rVV10 points that relax a cluster, in the DFT code, 6 runs (52 atoms): 18 to 59 s each on one H100.", "r²SCAN+rVV10 points that relax a cluster (first steps chosen on PET-OMat-S v1.0.0, corrected to them), in the DFT code (52 atoms): 42 s on one H100.", "r²SCAN+rVV10 points that relax a cluster, with the search for lower states, in the DFT code, 5 runs (52 atoms): 46 to 131 s each on one H100.", "r²SCAN+rVV10 points that relax a cluster, with the search for lower states (first steps chosen on PET-MAD-S v1.6.0, corrected to them), in the DFT code (52 atoms): 185 s on one H100.", "PBEsol points that relax a cluster, with the search for lower states (first steps chosen on PET-MAD-S v1.6.0, corrected to them), in the DFT code (52 atoms): 41 s on one H100.", "rev-vdW-DF2 points that relax a cluster, with the search for lower states (first steps chosen on PET-MAD-S v1.6.0, corrected to them), in the DFT code (52 atoms): 50 s on one H100.", "HSE06+D3(BJ) single point of a cluster on its slab, with the search for lower states, in the DFT code, 2 runs (52 atoms): 68 to 151 s each on one H100.", "r²SCAN+rVV10 single points of a cluster lifted off its slab, with the search for lower states, in the DFT code, 2 runs (4 atoms): 15 to 20 s each on one H100.", "PBEsol points that relax a cluster, with the search for lower states, in the DFT code (52 atoms): 54 s on one H100.", "rev-vdW-DF2 points that relax a cluster, with the search for lower states, in the DFT code (52 atoms): 43 s on one H100."]}